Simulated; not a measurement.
{"formula": "FrGdCdTe3", "space_group": "Cmcm", "property": "band gap", "method": {"name": "HSE06, without phonons or spin–orbit coupling, but for the values that name the coupling", "program": "dft", "known_error": "In our tests on 150 semiconductors to which it gave 1 to 4 eV, HSE06 missed the measured gap by 0.3 eV on average, and was up to about 1 eV too narrow in ionic ones."}, "notes": ["Whether the gap is direct is judged in the zone of the magnetic cell, which is twice as large as the crystal's primitive cell and folds its bands.", "That is with the moments along c, and is only an estimate, since a magnet's band edges may be other states in the two methods.", "The remaining notes are on the crystal's structure and ground state.", "Nearly all the compounds of Fr from which the hull is built are copies of like elements' compounds, so a missing competing phase is likelier than usual.", "r²SCAN+rVV10 can choose the wrong magnetic order, or give one to a crystal that really has none."], "caution": "The crystal's structure or ground state is in some doubt; see the notes after the results.", "structure": {"cell": {"a": 4.527, "b": 17.049, "c": 11.861}, "sites": [["Fr", "4c", 0, 0.2529, 0.25], ["Gd", "4a", 0, 0, 0], ["Cd", "4c", 0, 0.541, 0.25], ["Te", "4c", 0, 0.938, 0.25], ["Te", "8f", 0, 0.3767, 0.5464]], "relaxed_in": "r²SCAN+rVV10", "starting_structure": "a guess, made by putting other elements into another crystal's structure, with its cell estimated from like compounds, by learned potentials and a fit to DFT's volumes"}, "values": {"band_gap_eV": 2.26, "gap_type": "indirect, but nearly direct", "least_direct_gap_eV": 2.27, "band_gap_with_spin_orbit_eV": 1.88}, "ground_state": {"method": "r²SCAN+rVV10", "program": "dft", "energy_above_hull_meV_per_atom": 0, "band_gap_eV": 1.83, "band_gap_with_spin_orbit_eV": 1.45, "magnetic_order": "antiferromagnetic"}, "notes_on_the_results": {"notes": ["The gap with spin–orbit coupling is HSE06's, less the 0.38 eV that the coupling takes from the gap in r²SCAN+rVV10 on this structure.", "The remaining notes are on the crystal's structure and ground state.", "The ground state's band edges weren't searched for again with spin–orbit coupling, so its gap with that may be too wide."]}, "run_times": {"this_property": ["HSE06 single point with band energies (24 atoms, 4 k-points, bands at 3 k-points, spin-polarised): 43 s on 32 vCPUs (Intel Xeon).", "PBEsol+U single point (24 atoms, 4 k-points, spin-polarised): 1.9 min on 4 vCPUs (Intel Xeon).", "HSE06 single point (24 atoms, 4 k-points, spin-polarised): 26 s on 32 vCPUs (Intel Xeon).", "Together these used 44 vCPU-minutes."]}}